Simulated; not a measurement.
{"formula": "La2Rh2PtSi3", "space_group": "Amm2", "property": "plasma frequency and Fermi velocity", "method": {"name": "r²SCAN", "program": "The DFT code and BoltzTraP2 26.3.1", "known_error": "In our tests on 28 metals, its plasma frequencies missed the measured ones by 13% in the median and were mostly too high, most of all in the magnets Fe and FeSn, at 1.7 and 2.6 times the measured."}, "notes": ["BoltzTraP2 interpolated the bands from 600 irreducible k-points. The sums over the Fermi surface are at 300 K, without spin–orbit coupling. The plasma frequency is Drude's, unscreened. All electrons are taken to have one mean free path λ, which isn't calculated. Correlations that make electrons heavier are left out."], "values": {"plasma_frequency_eV": 3.24, "rms_fermi_velocity_1e5_m_per_s": 4.3, "resistivity_times_mean_free_path_1e-16_ohm_m2": 21.4, "lowest_plasma_frequency_eV": 2.86, "highest_plasma_frequency_eV": 3.46, "resistivity_times_mean_free_path_along_best_axis_1e-16_ohm_m2": 18.3, "resistivity_times_mean_free_path_along_worst_axis_1e-16_ohm_m2": 25.2}, "structure": {"cell": {"a": 4.166, "b": 4.196, "c": 17.469}, "sites": [["La", "2a", 0, 0, 0], ["La", "2b", 0.5, 0, 0.2059], ["Rh", "2a", 0, 0, 0.3541], ["Rh", "2b", 0.5, 0, 0.8542], ["Pt", "2a", 0, 0, 0.642], ["Si", "2a", 0, 0, 0.7832], ["Si", "2b", 0.5, 0, 0.4242], ["Si", "2b", 0.5, 0, 0.5655]], "relaxed_in": "r²SCAN", "starting_structure": "a guess, made by putting other elements into another crystal's structure, and relaxing or resizing it with learned potentials"}, "ground_state": {"method": "r²SCAN", "program": "dft", "energy_above_hull_meV_per_atom": 0, "magnetic_order": "none"}, "notes_on_the_results": {"notes": ["The plasma frequency is 3.46 eV along c, 3.36 along a and 2.86 along b, with a root mean square of 3.24. On their own k-mesh, these sums have 0.41 states per eV and atom at the Fermi level.", "The resistivity times λ is 18.3 × 10⁻¹⁶ Ω m² along a, 21.9 along c and 25.2 along b, with a harmonic mean of 21.4."]}, "run_times": {"this_property": ["r²SCAN single point with band energies (8 atoms, 320 k-points, bands at 102 k-points): 23 s on 4 vCPUs (AMD EPYC).", "r²SCAN single point with band energies, 4 runs (8 atoms, 320 k-points): from 11 s (bands at 238 k-points) to 20 s (bands at 600 k-points) on 16 vCPUs (AMD EPYC), summing to 69 s.", "BoltzTraP2, band interpolation and Boltzmann transport, 3 runs (8 atoms, 6 bands): from 2 s (102 irreducible k-points) to 4 s (600 irreducible k-points) on 4 vCPUs (AMD EPYC), summing to 8 s.", "Together these used 20 vCPU-minutes."]}}